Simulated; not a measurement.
{"material": "P-62m Pd₂Ge(10-10) on R-3c AlF₃(01-12)", "family": "metals on semiconductors and insulators", "design": {"substrate": "AlF3", "film": "Pd2Ge", "fit": 1}, "method": "One abrupt interface between two stoichiometric slabs in vacuum, at 0 K, with the film strained to the substrate. Indices are on the axes of each space group's standard setting. Each crystal was relaxed beforehand in r²SCAN+rVV10 in VASP. The learned potential PET-MAD ranked its faces and endings, and with D3 chose the arrangement, and but for magnetic metals and some other magnets set the film's thinning and inner displacements and each slab's far face, which DFT holds as they are. r²SCAN+rVV10 in our DFT code (PAW, 480 eV, dipole correction) relaxed up to 6 Å on each side of the interface, and the same atoms of each slab alone, for up to three pairs of endings. The values are those of the pair whose joined cell has the lowest energy in that DFT, once their unlike far faces are allowed for. The joined cells have the same atoms, and what one far face costs more than another is taken from single points of the same method, on slabs as wide as one repeat of the ending, which have those far faces, as the potential relaxed them, under the same top. Band edges are those of the unstrained bulk crystals in HSE06, plus any spin–orbit shift, lined up by the atoms' potentials in each slab's middle, and followed to the interface along any field there.", "check_against_measurements": {"summary": "The barriers were compared with published measurements on 249 pairs, whatever face was measured and with a pair's two barriers related by its measured gap, and were 0.45 eV off for electrons and 0.53 for holes (root mean square), with the largest misses on wide gaps. Their differences between two substrates under one metal beat predicting none, though for electrons only narrowly without the gaps of over 5 eV, but those between two metals on one substrate didn't: they were 0.44 eV off against 0.38, though 70% of those measured at 0.2 eV or more had the right sign. The works were compared with those of 62 pairs, mostly from liquid drops on ceramics or glass and then raised by 28% (the median by which the solid metals' calculated surface energies exceed their liquids' measured surface tensions), and were 0.76 J/m² too high on average, most of all on nitrides, SiC and diamond, and their differences were worse than predicting none (1.04 against 0.54 J/m²). The dipole is unchecked. Where two metals' barriers were calculated to differ by 0.65 eV or more, the measured difference was typically a third of that, so a ranking of metals is the calculation's, and may not hold in real contacts. The 25 electron barriers that were calculated at 0.6 eV or less, with 1.5 eV or more for holes, were 0.5 eV too low on average. About a fifth of the library was added after this comparison: most of its magnets, ordered alloys and semimetals, every crystal of over 24 atoms, and those with Pr, Nd or a noble gas. Eleven electron barriers with those metals, seven of them Cr's, were then 0.77 eV off, or 0.43 without Cr on BN, which was 2.2 eV too low. Three more were stopped unfinished.", "properties": {"electron barrier": {"bar": "missed, with an error in a change of substrate of 0.63 eV, against a bar of 0.40 and 1.31 for predicting no change", "least_change_taken_as_resolved": "0.65 eV"}, "hole barrier": {"bar": "missed, with an error in a change of substrate of 0.80 eV, against a bar of 0.40 and 1.71 for predicting no change", "least_change_taken_as_resolved": "0.8 eV"}}, "failed": {"a barrier's change between two metals on one substrate": "an error of 0.44 eV, against a bar of 0.40 and 0.38 for predicting no change", "work of separation": "an error in a change of 1.04 J/m², against a bar of 0.45 and 0.54 for predicting no change"}}, "known_limit": "Against measurements of liquid metals on crystals with a gap, this method's works of separation did worse than predicting no change. They are those of ideal, clean faces, and can be many times the measured ones, above all on diamond, SiC and nitrides. Our DFT code often warns that a k-mesh, which is shifted off Γ, lacks the crystal's symmetry. For 107 bulk crystals with that warning, the HSE06 gaps were within 0.1 eV of VASP's. Its effect on the slabs is untested.", "warnings": ["Nothing tests how far the two crystals would react in time, or whether this interface could be grown. Other faces, endings or oxygen contents can give very different values."], "caution": "Some of these results are doubtful; see the notes after them.", "substrate": {"formula": "AlF3", "space_group": "R-3c", "lattice_lengths_A": [4.795, 4.795, 12.48], "face": "(01-12)", "cells_in_the_ending": 1, "outer_planes_before_relaxing": "F, F₂ at 1.4 Å, Al₂ at 1.7 Å, F₂ at 2.1 Å (the cut goes through a plane of F₂, and leaves it partly filled, with F)", "on_the_relaxed_bare_face": "each element's outermost atom lies at a depth of 0.0 Å for F and 1.6 Å for Al", "hse06_gap_eV": 10.75, "r2scan_rvv10_gap_without_spin_orbit_coupling_eV": 9.22, "spin_orbit_coupling_included": false, "bare_ionisation_energy_eV": 13.55, "bare_electron_affinity_eV": 2.8}, "film": {"formula": "Pd2Ge", "space_group": "P-62m", "lattice_lengths_A": [6.668, 6.668, 3.485], "face": "(10-10)", "cells_in_the_ending": 1, "outer_planes_before_relaxing": "Pd₂Ge, Pd at 1.5 Å, Ge at 1.9 Å, Pd at 2.3 Å", "on_the_relaxed_bare_face": "each element's outermost atom lies at a depth of 0.0 Å for Ge and 0.1 Å for Pd", "note": "The lattice lengths are the unstrained crystal's, and the bare levels the strained film's.", "bare_work_function_eV": 4.71}, "fit": "2 cells of Pd₂Ge(10-10) on 2 of AlF₃(01-12), with [1-210] along [20-2-1], in 47.9 Å² and 132 atoms; the film is strained by +4.7% and −1.5% in the plane and −1.8% along its normal", "values": {"electron_barrier_eV": 2.02, "hole_barrier_eV": 8.72, "work_of_separation_J_per_m2": 0.34, "shortest_distance_across_A": 2.38, "interface_dipole_eV": -0.11}, "standard_errors": {"work_of_separation_J_per_m2": 0.01, "electron_barrier_eV": 0.12, "hole_barrier_eV": 0.12, "interface_dipole_eV": 0.12, "shortest_distance_across_A": 0.02}, "definitions": {"electron_barrier_eV": "The substrate's conduction edge less the Fermi level.", "hole_barrier_eV": "The Fermi level less the substrate's valence edge.", "work_of_separation_J_per_m2": "The energy to part the interface into two relaxed slabs, with the film still strained.", "shortest_distance_across_A": "The shortest distance between an atom of the substrate and one of the film.", "interface_dipole_eV": "How far joining raises the film's levels against the substrate's, from where a common vacuum level puts them.", "standard_errors": "Rough allowances for tied endings, a field in a slab, charge in r²SCAN's bands or a semimetal's gap on the k-mesh. They aren't statistical, and leave out the method's own error."}, "search": ["the learned potential PET-MAD, with D3's dispersion, relaxed 96 placings of 3 pairs of endings, and has a work of separation of 0.52 J/m² for this one", "AlF₃ ends, before relaxing and in one cell of its face, in F, F₂ at 1.4 Å, Al₂ at 1.7 Å, F₂ at 2.1 Å (the cut goes through a plane of F₂, and leaves it partly filled, with F)", "Pd₂Ge ends, before relaxing and in one cell of its face, in Pd₂Ge, Pd at 1.5 Å, Ge at 1.9 Å, Pd at 2.3 Å"], "other_endings": null, "bonding": "shortest distance across 2.38 Å (Pd–F, the film's atom first); contacts within 1.17 times their covalent radii and 0.7 Å of both atoms' shortest: none", "structure": {"cell_A": [[4.795, 4.997, 0.0], [-4.795, 4.997, 0.0], [0.0, 0.0, 46.08]], "symbols": "F F F Al Al F F F F F F Al Al F F F F F F Al Al F F F F F F Al Al F F F F F F Al Al F F F F F F Al Al F F F F F F Al Al F F F F F F Al Al F F F F F F Al Al F F F F F F Al Al F F F F F F Al Al F F F F F F Al Al F F F Pd Ge Pd Pd Ge Pd Pd Pd Ge Pd Ge Pd Pd Ge Pd Pd Pd Ge Pd Ge Pd Pd Ge Pd Pd Pd Ge Pd Ge Pd Pd Ge Pd Pd Pd Ge", "substrate_atoms": 96, "positions_from_the_learned_potential_A": [[-0.48, 6.12, 6.74], [1.52, 2.05, 8.12], [1.11, 4.5, 8.07], [0.03, 5.98, 8.32], [2.39, 3.46, 8.67], [3.43, 4.88, 8.79], [-0.94, 7.48, 8.83], [1.85, 3.39, 10.32], [0.47, 0.88, 10.18], [3.83, 4.3, 11.61], [-1.44, 6.81, 11.62], [2.4, 3.29, 12.02], [0.01, 5.79, 11.94], [0.96, 2.27, 12.33], [1.44, 4.77, 12.33], [-0.48, 5.69, 13.71], [2.88, 3.19, 13.71], [1.44, 1.61, 15.09], [0.96, 4.11, 15.09], [-0.0, 5.59, 15.44], [2.4, 3.09, 15.44], [3.35, 4.57, 15.79], [-0.96, 7.07, 15.79], [1.91, 2.99, 17.17], [-4.31, 5.49, 17.17], [-0.96, 8.91, 18.55], [-1.44, 6.41, 18.55], [2.4, 2.89, 18.9], [-0.0, 5.39, 18.9], [0.96, 1.88, 19.25], [1.44, 4.38, 19.25], [-0.48, 5.29, 20.63], [-1.91, 7.79, 20.63], [-3.33, 6.2, 21.99], [0.96, 3.7, 22.01], [0.01, 5.19, 22.31], [2.41, 2.69, 22.35], [3.38, 4.17, 22.73], [-0.94, 6.66, 22.74], [1.9, 2.59, 24.12], [-4.21, 5.13, 24.03], [-0.98, 8.58, 25.41], [-1.45, 5.96, 25.45], [-2.39, 7.49, 25.86], [-4.76, 5.01, 25.65], [0.94, 1.43, 26.23], [1.36, 3.97, 26.25], [-1.78, 7.43, 27.44], [-0.48, 1.12, 6.74], [1.52, 7.04, 8.12], [-3.69, 4.5, 8.07], [0.03, 0.99, 8.32], [-2.4, 3.46, 8.67], [-1.37, 4.88, 8.79], [-0.94, 2.48, 8.83], [-2.94, 3.39, 10.32], [0.47, 5.88, 10.18], [-0.96, 4.3, 11.61], [-1.44, 1.81, 11.62], [-2.39, 3.29, 12.02], [0.01, 0.79, 11.94], [0.96, 7.27, 12.33], [-3.35, 4.77, 12.33], [-0.48, 0.69, 13.71], [-1.91, 3.19, 13.71], [1.44, 6.61, 15.09], [-3.84, 4.11, 15.09], [-0.0, 0.59, 15.44], [-2.4, 3.09, 15.44], [-1.44, 4.57, 15.79], [-0.96, 2.07, 15.79], [1.91, 7.99, 17.17], [0.48, 5.49, 17.17], [-0.96, 3.91, 18.55], [3.35, 6.41, 18.55], [-2.4, 2.89, 18.9], [-0.0, 0.4, 18.9], [0.96, 6.87, 19.25], [-3.35, 4.38, 19.25], [4.31, 5.29, 20.63], [-1.91, 2.8, 20.63], [1.47, 6.21, 22.04], [0.97, 8.68, 22.05], [0.02, 0.19, 22.3], [-2.37, 2.69, 22.38], [-1.42, 4.17, 22.76], [-0.93, 1.67, 22.75], [1.97, 7.58, 24.22], [0.56, 5.06, 24.05], [-1.01, 3.56, 25.69], [3.37, 5.98, 25.66], [2.34, 7.48, 26.02], [0.02, 4.99, 25.68], [0.87, 6.41, 26.26], [-3.51, 3.96, 26.33], [-2.03, 2.38, 27.67], [-2.92, 5.29, 39.34], [0.09, 8.58, 39.0], [2.25, 3.26, 38.6], [-0.21, 0.66, 37.53], [-2.29, 6.12, 37.2], [-0.51, 7.86, 36.71], [1.84, 2.83, 35.24], [-3.33, 4.9, 35.31], [3.78, 4.82, 35.25], [-0.52, 7.92, 33.75], [-2.2, 5.97, 33.38], [-0.08, 0.83, 33.01], [2.02, 2.97, 32.06], [0.13, 8.58, 31.49], [-2.75, 5.21, 31.01], [4.24, 5.36, 29.91], [-1.2, 7.54, 29.7], [1.16, 2.14, 29.77], [-0.52, 2.79, 39.34], [2.49, 6.08, 39.0], [-0.14, 5.76, 38.6], [-2.61, 3.16, 37.53], [0.11, 3.62, 37.2], [1.88, 5.36, 36.71], [-0.55, 5.32, 35.24], [-0.93, 2.4, 35.31], [1.38, 7.32, 35.25], [1.92, 5.36, 33.73], [0.05, 3.65, 33.39], [-2.55, 3.25, 33.09], [-0.11, 5.84, 31.83], [2.55, 6.13, 31.5], [-0.67, 3.1, 31.04], [1.63, 7.61, 29.83], [1.54, 4.61, 29.78], [-0.81, 5.08, 29.47]], "relaxed_positions_A": [[-0.48, 6.12, 6.74], [1.52, 2.05, 8.12], [1.11, 4.5, 8.07], [0.03, 5.98, 8.32], [2.39, 3.46, 8.67], [3.43, 4.88, 8.79], [-0.94, 7.48, 8.83], [1.85, 3.39, 10.32], [0.47, 0.88, 10.18], [3.83, 4.3, 11.61], [-1.44, 6.81, 11.62], [2.4, 3.29, 12.02], [0.01, 5.79, 11.94], [0.96, 2.27, 12.33], [1.44, 4.77, 12.33], [-0.48, 5.69, 13.71], [2.88, 3.19, 13.71], [1.44, 1.61, 15.09], [0.96, 4.11, 15.09], [0.0, 5.59, 15.44], [2.4, 3.09, 15.44], [3.35, 4.57, 15.79], [-0.96, 7.07, 15.79], [1.91, 2.99, 17.17], [-4.31, 5.49, 17.17], [-0.96, 8.91, 18.55], [-1.44, 6.41, 18.55], [2.4, 2.89, 18.9], [0.0, 5.39, 18.9], [0.96, 1.88, 19.25], [1.44, 4.38, 19.25], [-0.48, 5.29, 20.63], [-1.91, 7.79, 20.63], [-3.33, 6.2, 21.98], [0.97, 3.7, 21.99], [0.02, 5.18, 22.33], [2.41, 2.69, 22.37], [3.38, 4.17, 22.71], [-0.94, 6.66, 22.71], [1.92, 2.58, 24.11], [-4.22, 5.11, 24.03], [-0.97, 8.59, 25.38], [-1.42, 5.96, 25.41], [-2.36, 7.48, 25.87], [-4.75, 5.0, 25.69], [0.97, 1.42, 26.2], [1.37, 3.95, 26.21], [-1.7, 7.4, 27.41], [-0.48, 1.12, 6.74], [1.52, 7.04, 8.12], [-3.69, 4.5, 8.07], [0.03, 0.99, 8.32], [-2.4, 3.46, 8.67], [-1.37, 4.88, 8.79], [-0.94, 2.48, 8.83], [-2.94, 3.39, 10.32], [0.47, 5.88, 10.18], [-0.96, 4.3, 11.61], [-1.44, 1.81, 11.62], [-2.39, 3.29, 12.02], [0.01, 0.79, 11.94], [0.96, 7.27, 12.33], [-3.35, 4.77, 12.33], [-0.48, 0.69, 13.71], [-1.91, 3.19, 13.71], [1.44, 6.61, 15.09], [-3.84, 4.11, 15.09], [0.0, 0.59, 15.44], [-2.4, 3.09, 15.44], [-1.44, 4.57, 15.79], [-0.96, 2.07, 15.79], [1.91, 7.99, 17.17], [0.48, 5.49, 17.17], [-0.96, 3.91, 18.55], [3.35, 6.41, 18.55], [-2.4, 2.89, 18.9], [0.0, 0.4, 18.9], [0.96, 6.87, 19.25], [-3.35, 4.38, 19.25], [4.31, 5.29, 20.63], [-1.91, 2.8, 20.63], [1.47, 6.2, 22.02], [0.97, 8.69, 22.02], [0.02, 0.19, 22.32], [-2.38, 2.68, 22.41], [-1.42, 4.17, 22.72], [-0.93, 1.67, 22.72], [1.97, 7.58, 24.17], [0.55, 5.05, 24.04], [-1.0, 3.56, 25.61], [3.39, 5.99, 25.57], [2.38, 7.47, 26.01], [0.03, 4.98, 25.71], [0.9, 6.41, 26.21], [-3.48, 3.94, 26.27], [-1.96, 2.34, 27.62], [-2.96, 5.38, 39.36], [0.05, 8.67, 39.03], [2.21, 3.35, 38.63], [-0.25, 0.75, 37.56], [-2.33, 6.21, 37.22], [-0.56, 7.95, 36.74], [1.8, 2.92, 35.26], [-3.37, 4.99, 35.33], [3.74, 4.91, 35.27], [-0.57, 7.95, 33.76], [-2.32, 6.14, 33.43], [-0.18, 0.81, 33.05], [2.08, 3.2, 31.97], [0.07, 8.62, 31.5], [-2.9, 5.42, 31.15], [4.19, 5.4, 29.93], [-1.11, 7.44, 29.72], [1.16, 2.27, 29.72], [-0.56, 2.88, 39.36], [2.45, 6.17, 39.03], [-0.18, 5.85, 38.63], [-2.65, 3.25, 37.56], [0.07, 3.72, 37.22], [1.84, 5.45, 36.74], [-0.59, 5.41, 35.26], [-0.97, 2.49, 35.33], [1.34, 7.41, 35.27], [1.86, 5.47, 33.74], [0.06, 3.7, 33.44], [-2.62, 3.35, 33.11], [-0.22, 5.79, 31.89], [2.4, 6.19, 31.44], [-0.64, 2.99, 31.19], [1.72, 7.97, 29.81], [1.33, 4.79, 29.68], [-1.13, 4.84, 29.6]], "largest_force_eV_per_A": 0.058}, "notes_on_the_results": {"warnings": ["AlF₃'s bare levels, and so the dipole, are those of its partly filled plane, and may be far from a real surface's. So may the line-up, where the crystals hardly bond.", "The comparison with measurements ranked the pairs of endings by their works of separation less the learned potential's costs of cutting their faces, and wasn't repeated with this ranking.", "Another pair of endings ties with the first in this ranking, so its values could have come first."], "why_null": "Values of other_endings that aren't known to be sound are left out."}, "run_times": ["structure search with the learned potential PET-MAD and D3 (132 atoms): 614 s on 16 vCPUs (AMD EPYC).", "r²SCAN+rVV10 potentials and edges of a bulk crystal in our DFT code (8 atoms): 9 s on 16 vCPUs (AMD EPYC).", "HSE06 band edges of a bulk crystal in our DFT code (8 atoms): 10 s on 16 vCPUs (Intel Xeon).", "r²SCAN+rVV10 relaxation of a slab in our DFT code, 7 runs (36 to 132 atoms): 40 to 671 s each on 16 vCPUs (AMD EPYC, Intel Xeon).", "r²SCAN+rVV10 single point of a slab in our DFT code, 7 runs (36 to 132 atoms): 58 to 546 s each on 16 vCPUs (Intel Xeon).", "r²SCAN+rVV10 single points of two or three slabs that differ in their far faces, for the ranking, in our DFT code, 2 runs (18 to 27 atoms): 242 to 261 s each on 16 vCPUs (Intel Xeon).", "HSE06 band edges of AlF₃, at listed points and over the zone, in our DFT code (8 atoms): 11 s on 16 vCPUs (AMD EPYC)."]}